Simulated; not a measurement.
{"formula": "Ru3Al2Si3", "space_group": "P-1", "property": "orbital make-up of the electronic states", "method": {"name": "r²SCAN, with Löwdin's projections of the states", "program": "our DFT code", "known_error": "In our tests on 61 crystals, our DFT code and VASP agreed within 0.05 eV on a centre and 1 point on a share nine times in ten, but another choice of orbitals often changes a share by 10 to 60% of itself, and typically moves a centre by 0.1 eV, or by 0.3 for an early metal's d and 0.7 for a metal's p."}, "notes": ["Our DFT code projects the states on free atoms' orbitals, made orthogonal by Löwdin's method, and our own script averages over energy, so counts and shares are approximate.", "A shell's centre is the mean energy of the middle 80% of its filled states, over all its element's atoms, and its marks are the means around their 10% and 90% points. Its count includes its share of the bonds, so a formally empty shell has one too.", "Energies are from the valence-band top, and states are counted down to −12 eV, or −17 for Al 3p and Si 3p. A shell may have gaps between its marks, so its centre is a mean and needn't be a level. Weight in a distant band can pull a mark far out, and the centre too.", "The shares of the highest filled and the lowest empty state are means over any states that are degenerate with them. Those within 0.3 eV can differ, since a flatter band nearby can outweigh that state.", "The rest of the states lies in shells that aren't named, such as most elements' outer s, or in no orbital, as between the atoms. Most metals' empty p shells aren't projected on, so their neighbours' counts and shares take in part of that weight.", "The remaining notes are on the crystal's structure and ground state.", "In an intermetallic compound, boride, carbide or silicide of a transition metal, the gap in r²SCAN can be too wide as well as too narrow."], "structure": {"cell": {"a": 4.756, "b": 6.635, "c": 7.817, "alpha": 102.7, "beta": 106.35, "gamma": 100.59}, "sites": [["Ru", "2i", 0.0399, 0.2886, 0.4217], ["Ru", "2i", 0.1372, 0.32, 0.0571], ["Ru", "2i", 0.3683, 0.0269, 0.2343], ["Al", "2i", 0.048, 0.643, 0.2681], ["Al", "2i", 0.4219, 0.6749, 0.0592], ["Si", "2i", 0.1891, 0.9771, 0.8884], ["Si", "2i", 0.2657, 0.0253, 0.5227], ["Si", "2i", 0.4589, 0.5848, 0.6484]], "relaxed_in": "r²SCAN", "starting_structure": "a guess, made by putting other elements into another crystal's structure, and relaxing or resizing it with learned potentials"}, "values": {"filled_shells": {"Ru 4d": {"electrons_per_atom": 7.6, "centre_eV": -3.54, "lower_mark_eV": -6.4, "upper_mark_eV": -1.6}, "Al 3p": {"electrons_per_atom": 2.0, "centre_eV": -4.83, "lower_mark_eV": -9.9, "upper_mark_eV": -1.6}, "Si 3p": {"electrons_per_atom": 2.6, "centre_eV": -4.89, "lower_mark_eV": -8.9, "upper_mark_eV": -1.9}}, "shares_within_0.3_eV_of_the_valence_band_top_percent": {"Ru 4d": 43, "Si 3p": 29, "Al 3p": 12, "the rest": 16}, "shares_within_0.3_eV_of_the_conduction_band_bottom_percent": {"Ru 4d": 69, "Si 3p": 18, "Al 3p": 6, "the rest": 6}, "shares_of_the_highest_filled_state_percent": {"Ru 4d": 40, "Si 3p": 35, "Al 3p": 7, "the rest": 18}, "shares_of_the_lowest_empty_state_percent": {"Ru 4d": 73, "Si 3p": 19, "Al 3p": 4, "the rest": 4}}, "ground_state": {"method": "r²SCAN", "program": "our DFT code", "energy_above_hull_meV_per_atom": 0, "magnetic_order": "none"}, "run_times": {"this_property": ["Our DFT code, r²SCAN single point with density of states (16 atoms, 140 k-points, 936-point k-mesh for the density of states): 64 s on 16 vCPUs (AMD EPYC)."]}}